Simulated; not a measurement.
{"property": "nucleation of a metal on a surface: a small cluster, flat against heaped", "metal": "Sb", "atoms": 4, "substrate": "graphene", "series": ["Sb clusters on graphene, by the number of atoms", "Clusters of 4 atoms on graphene, by the metal", "Clusters of 4 Sb atoms, by the substrate"], "slab": "It's one free-standing layer. Its cell has 50 atoms.", "method": "Plane-wave PAW DFT, with a dipole correction, a 4×4 k-mesh and 0.05 eV of Gaussian smearing, from which the energies are extrapolated to none. r²SCAN+rVV10 (cutoff 450 eV) chose the structures. PBEsol (420 eV) and rev-vdW-DF2 (420 eV) relaxed those again wherever they give a value, with no wider search. Each of these has its own lattice constant. In the DFT code each final energy had a search for lower electronic states with collinear spins, which doesn't try every magnetic order. There is no spin–orbit, zero-point or thermal term, and no vibrations were calculated. The free atom is in each method's lowest state, which needn't be the real atom's.", "search": "The learned potentials PET-MAD-S v1.6.0 and PET-OMat-S v1.0.0 (with D3) and a third one relaxed 450 random, grown and altered starts, and any that split or came within 4.3 Å of its periodic image was dropped. r²SCAN+rVV10 at 450 eV on a 2×2 k-mesh shifted off Γ began to relax 15 of their low structures, and went on with 8, of which 4 had the full settings. A potential also chose some of the relaxations' steps, but every structure here ends on DFT's own forces (at most 0.06 eV/Å, or 0.08 in the other relaxed methods).", "definitions": "A cluster is heaped if an atom sits on top of others, or stands over 1.2 Å above one and clearly further from the slab, so an upright one counts. Any other is called flat, and can be tilted, puckered or even three-dimensional. Either may be a saddle. One under which a bond of the slab has parted counts apart, as reacted. Reactions, alloying and defects weren't searched for. But for their difference, the energies are of the lower of flat and heaped, and a positive binding is a gain.", "known_errors": "This method missed our own marks against measurements. In r²SCAN+rVV10, dimers' binding on metals had a median error of 47% (0.09 eV; always guessing the measured median gives 34%), too strong in 6 of 14, with the right sign in 10 of 11 changes over 0.1 eV. Lone atoms' binding, nearly all on metals, had a median error of 26% (0.53 eV; always guessing the measured median gives 15%), too strong in 21 of 26, with the right sign in 48 of 62 changes over 0.1 eV. Whether the flat cluster of six is the lower gave the observed wetting in 50 of 59 pairs, and wrongly said 'wets' in 9 and 'does not wet' in 0, while guessing that metals alone are wetted gets 50. No nitride, silica or passivated face was among these. A search of twice the effort from another seed, on 25 random pairs of this sort, ended over 0.1 eV lower for 8 of 129 structures and as much higher for 1 (by at most 1.2 eV, or 11% of that one's binding against free atoms). It found 6 forms that the first hadn't, and missed 3. With a denser mesh (and a metal one layer thicker) or a wider sheet, the binding per atom of 12 clusters of four against free atoms moved by at most 0.09 eV (2%). Heaped less flat moved by at most 0.11 eV (10% of its mean size), but for one case whose new search missed the lowest heap, by 2.0 eV.", "energies_eV": {"heaped less flat, for the whole cluster (positive if flat is lower)": {"r²SCAN+rVV10": -1.68, "PBEsol": -1.98, "rev-vdW-DF2": -1.75}, "binding per atom, against lone adatoms": {"r²SCAN+rVV10": 2.22, "PBEsol": 2.61, "rev-vdW-DF2": 2.36}, "binding of the last atom, against a lone adatom": {"r²SCAN+rVV10": 3.71, "PBEsol": 4.31, "rev-vdW-DF2": 3.83}, "binding per atom, against free atoms": {"r²SCAN+rVV10": 2.39, "PBEsol": 2.65, "rev-vdW-DF2": 2.54}, "binding against two clusters, of 2 and 2 atoms": {"r²SCAN+rVV10": 3.24, "PBEsol": 3.42, "rev-vdW-DF2": 2.86}}, "agreement_on_the_sign": {"heaped less flat, for the whole cluster (positive if flat is lower)": "all 3 methods agree", "binding per atom, against lone adatoms": "all 3 methods agree"}, "structures_in_r²SCAN+rVV10": {"surface_cell_ang": [[12.27, 0.0], [6.14, 10.63]], "flat": {"shape": "planar", "raised_atoms": 0, "distances_between_neighbours_ang": [2.77, 2.77, 2.77, 2.77], "each_atom's_nearest_in_the_slab_ang": ["C 3.54", "C 3.56", "C 4.02", "C 4.20"], "heights_over_the_clean_slab's_highest_atom_but_H_ang": [3.49, 3.51, 4.0, 4.18], "largest_move_of_a_slab_atom_but_H_ang": 0.04, "bader_charge_e": 0.05, "atoms'_Hirshfeld_moments_muB": [-0.6, -0.6, 0.6, 0.6], "moment_of_the_cell_muB": 0.0, "work_function_eV": 4.46, "binding_within_the_cluster_lifted_off_and_frozen_eV": 7.31, "binding_of_that_frozen_cluster_to_the_slab_eV": 0.57, "distance_to_its_periodic_image_ang": 8.6, "atoms_from_its_middle_ang": ["Sb -1.48 -1.22 -0.30", "Sb 1.46 1.25 -0.29", "Sb 1.23 -1.47 0.20", "Sb -1.22 1.45 0.39"], "nearest_slab_atoms_ang": ["C -1.14 -1.27 -3.83", "C 1.32 1.57 -3.82", "C -2.37 -0.56 -3.82", "C 2.54 0.86 -3.82", "C -1.14 -2.69 -3.81", "C 0.09 0.86 -3.83", "C 0.09 -0.56 -3.83", "C 1.32 2.98 -3.80", "C 1.32 -1.27 -3.82"]}, "heaped": {"shape": "three-dimensional", "raised_atoms": 1, "distances_between_neighbours_ang": [2.82, 2.82, 2.82, 2.83, 2.83, 2.83], "each_atom's_nearest_in_the_slab_ang": ["C 5.94", "C 3.65", "C 3.64", "C 3.60"], "heights_over_the_clean_slab's_highest_atom_but_H_ang": [5.89, 3.61, 3.59, 3.54], "largest_move_of_a_slab_atom_but_H_ang": 0.05, "bader_charge_e": 0.04, "atoms'_Hirshfeld_moments_muB": [0.0, 0.0, 0.0, 0.0], "moment_of_the_cell_muB": 0.0, "work_function_eV": 4.42, "binding_within_the_cluster_lifted_off_and_frozen_eV": 9.06, "binding_of_that_frozen_cluster_to_the_slab_eV": 0.5, "distance_to_its_periodic_image_ang": 9.5, "atoms_from_its_middle_ang": ["Sb 0.04 -0.01 1.73", "Sb -1.43 -0.81 -0.55", "Sb -0.01 1.63 -0.57", "Sb 1.39 -0.81 -0.62"], "nearest_slab_atoms_ang": ["C 1.10 -0.71 -4.20", "C -0.13 1.42 -4.20", "C -1.36 -0.71 -4.19", "C 2.33 0.00 -4.19", "C 1.10 -2.13 -4.19", "C 1.10 2.13 -4.19", "C -1.35 -2.13 -4.18", "C -1.36 2.13 -4.18", "C -2.58 0.00 -4.18", "C -0.13 0.00 -4.21"]}}, "lone_adatom": {"binding_against_the_free_atom_eV": {"r²SCAN+rVV10": 0.17, "PBEsol": 0.04, "rev-vdW-DF2": 0.18}, "in_r²SCAN+rVV10": {"each_atom's_nearest_in_the_slab_ang": ["C 3.89"], "heights_over_the_clean_slab's_highest_atom_but_H_ang": [3.61], "largest_move_of_a_slab_atom_but_H_ang": 0.01, "bader_charge_e": 0.02, "atoms'_Hirshfeld_moments_muB": [2.9], "moment_of_the_cell_muB": 3.0, "work_function_eV": 4.34}}, "free_atom's_unpaired_electrons": {"r²SCAN+rVV10": 3.0, "PBEsol": 3.0, "rev-vdW-DF2": 3.0}, "clean_slab_in_r²SCAN+rVV10": {"work_function_eV": 4.27}, "other_runs": "Those of the lone adatom, the clean slab and the other references are in this pair's record of two atoms, and each smaller cluster's in its own.", "run_times": ["relaxations with a learned potential, and not DFT, 5 runs (54 atoms): 1 to 13 s each on one shared H100.", "search for a cluster's structures on the learned potential PET-MAD-S v1.6.0 (54 atoms): 363 s on 8 vCPUs (AMD EPYC).", "search for a cluster's structures on the learned potential PET-OMat-S v1.0.0 (54 atoms): 323 s on 8 vCPUs (AMD EPYC).", "r²SCAN+rVV10 points of a first look at a cluster, in the DFT code, 4 runs (54 atoms): 57 to 210 s each on 8 vCPUs (AMD EPYC, Intel Xeon).", "r²SCAN+rVV10 points of a first look at a cluster (first steps chosen on PET-OMat-S v1.0.0, corrected to them), in the DFT code, 4 runs (54 atoms): 94 to 178 s each on 8 vCPUs (AMD EPYC 9755, Intel Xeon).", "r²SCAN+rVV10 points of a first look at a cluster (first steps chosen on PET-MAD-S v1.6.0, corrected to them), in the DFT code, 7 runs (54 atoms): 67 to 191 s each on 8 vCPUs (AMD EPYC, AMD EPYC 9755, Intel Xeon).", "r²SCAN+rVV10 points that relax a cluster (first steps chosen on PET-MAD-S v1.6.0, corrected to them), in the DFT code, 4 runs (54 atoms): 144 to 235 s each on 8 vCPUs (AMD EPYC, AMD EPYC 9755).", "r²SCAN+rVV10 points that relax a cluster (first steps chosen on PET-OMat-S v1.0.0, corrected to them), in the DFT code, 2 runs (54 atoms): 73 to 78 s each on 8 vCPUs (Intel Xeon).", "r²SCAN+rVV10 points that relax a cluster, with the search for lower states (first steps chosen on PET-MAD-S v1.6.0, corrected to them), in the DFT code, 2 runs (54 atoms): 486 to 638 s each on 16 vCPUs (AMD EPYC 9755).", "r²SCAN+rVV10 points that relax a cluster, with the search for lower states (first steps chosen on PET-OMat-S v1.0.0, corrected to them), in the DFT code, 2 runs (54 atoms): 109 to 172 s each on 16 vCPUs (AMD EPYC, Intel Xeon 6975P-C).", "PBEsol points that relax a cluster, with the search for lower states (first steps chosen on PET-MAD-S v1.6.0, corrected to them), in the DFT code (54 atoms): 225 s on 16 vCPUs (Intel Xeon).", "rev-vdW-DF2 points that relax a cluster, with the search for lower states (first steps chosen on PET-MAD-S v1.6.0, corrected to them), in the DFT code (54 atoms): 236 s on 16 vCPUs (Intel Xeon 6975P-C).", "r²SCAN+rVV10 single points of a cluster lifted off its slab, with the search for lower states, in the DFT code, 2 runs (4 atoms): 58 to 136 s each on 8 vCPUs (AMD EPYC 9755).", "PBEsol points that relax a cluster, with the search for lower states (first steps chosen on PET-OMat-S v1.0.0, corrected to them), in the DFT code (54 atoms): 99 s on 16 vCPUs (AMD EPYC).", "rev-vdW-DF2 points that relax a cluster, with the search for lower states (first steps chosen on PET-OMat-S v1.0.0, corrected to them), in the DFT code (54 atoms): 88 s on 16 vCPUs (AMD EPYC)."]}